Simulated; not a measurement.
{"title": "Au dissolved in TaB₂", "series": ["Au in conducting borides, oxides and phosphides, between the sites", "Au in conducting borides, oxides and phosphides, on a metal's site", "Au in conducting borides, oxides and phosphides, on a non-metal's site", "Guests in TaB₂, between the sites", "Guests in TaB₂, on the B site", "Guests in TaB₂, on the Ta site"], "method": "Plane-wave PAW DFT in our DFT code, in a neutral periodic cell of the ideal crystal, of fixed size, at 0 K, with no zero-point energy or spin–orbit coupling. The learned potential PET-OMat-S 1.0 proposed starting structures, and gives none of the values. r²SCAN relaxed them with quicker settings: a 2×2×2 k-mesh, a smearing of 0.2 eV, coarser grids, larger cores for a host's late metals, and plane waves that fade out around 390 eV. r²SCAN's energies are single points at those structures, on a 6×6×5 mesh (interpolated from a coarser one) with that cutoff at 450 eV and a search for lower electronic and magnetic states, and are extrapolated from a smearing of 0.1 eV to none. PBEsol, RPBE and optB86b-vdW gave single points on the coarse mesh, with spin only where r²SCAN has moments and with those structures stretched to each one's own lattice, and take r²SCAN's correction for the mesh. Tantalum has 13 valence electrons.", "definitions": "A solution energy is that of putting one guest atom in the crystal, and is positive where that costs energy. The guest comes from face-centred cubic Au. A removed host atom joins its own pure element (body-centred cubic Ta; α-rhombohedral B), so energies for different sites aren't for one equilibrium. A relaxation volume is by how much the defect would swell the crystal at a fixed shape (which the bulk modulus also assumes), from the cell's pressure. The strain energy is roughly what that swelling would take off the solution energy, and hasn't been taken off.", "known_errors": "These solution energies haven't been checked against measurements. In tests, a final mesh 1.6 times as dense moved 9 solution energies by 0.03 eV on average (0.9% of their size, and 0.06 eV at most). Cells of twice the size moved 15 solution energies by 0.05 eV on average (1.4% of their size, and 0.19 eV at most). VASP in our DFT code's place moved 9 solution energies by 0.01 eV on average (0.3% of their size, and 0.03 eV at most).", "host": {"name": "TaB₂", "structure": "AlB₂ type", "space_group": "P6/mmm (191)", "r²SCAN lattice constants, Å": [3.09, 3.09, 3.304], "r²SCAN bulk modulus, GPa": 315, "supercell": "192 sites, at least 12.36 Å from their images", "formation energy, eV per atom": {"r²SCAN": -0.68, "PBEsol": -0.71, "RPBE": -0.63, "optB86b-vdW": -0.66}, "r²SCAN mean Bader charges, e": {"Ta": 1.52, "B": -0.76}}, "sites": {"on the Ta site": {"solution energy, eV": {"against pure Ta": {"r²SCAN": 5.23, "PBEsol": 5.17, "RPBE": 4.9, "optB86b-vdW": 5.01}}, "agreement": "r²SCAN, PBEsol, RPBE and optB86b-vdW put it from 4.90 to 5.23 eV, a spread of 6% of r²SCAN's value.", "in r²SCAN": {"guest's nearest atoms' distances, Å": {"B": [2.23, 2.23, 2.23, 2.23, 2.53, 2.53, 2.53, 2.53, 2.83, 2.83, 2.83, 2.83], "Ta": [2.67, 2.89, 2.89]}, "guest's Bader charge, e": -0.17, "guest's Bader volume, Å³": 14.8, "guest's moment, μB": 0.0, "relaxation volume, Å³": 6.0, "those distances in the perfect crystal, Å": {"B": [2.43, 2.43, 2.43, 2.43, 2.43, 2.43, 2.43, 2.43, 2.43, 2.43, 2.43, 2.43], "Ta": [3.09, 3.09, 3.09, 3.09, 3.09, 3.09]}, "guest's distance from the site, Å": 0.58, "largest move of a host atom, Å": 0.16, "strain energy of the fixed cell, eV": 0.02, "atoms around the guest (x y z from it, Å)": "B -0.99 0.92 1.77; B -0.99 0.92 -1.77; B -0.99 -0.92 -1.77; B -0.99 -0.92 1.77; B 0.60 1.79 1.69; B 0.60 1.79 -1.69; B 0.60 -1.79 -1.69; B 0.60 -1.79 1.69; Ta -2.67 0.00 0.00; B 2.12 0.88 1.66; B 2.12 0.88 -1.66; B 2.12 -0.89 -1.66; B 2.12 -0.89 1.66; Ta -0.99 2.71 0.00; Ta -0.99 -2.72 0.00; Ta 2.12 2.66 0.00; Ta 2.12 -2.66 0.00; Ta 0.60 0.00 3.38; Ta 0.60 0.00 -3.38"}}, "on the B site": {"solution energy, eV": {"against pure B": {"r²SCAN": 4.21, "PBEsol": 4.23, "RPBE": 4.11, "optB86b-vdW": 4.18}}, "agreement": "r²SCAN, PBEsol, RPBE and optB86b-vdW put it from 4.11 to 4.23 eV, a spread of 3% of r²SCAN's value.", "in r²SCAN": {"guest's nearest atoms' distances, Å": {"B": [2.04, 2.04, 2.04], "Ta": [2.63, 2.63, 2.63, 2.63, 2.63, 2.63]}, "guest's Bader charge, e": -1.55, "guest's Bader volume, Å³": 16.9, "guest's moment, μB": 0.0, "relaxation volume, Å³": 18.0, "those distances in the perfect crystal, Å": {"B": [1.78, 1.78, 1.78]}, "guest's distance from the site, Å": 0.0, "largest move of a host atom, Å": 0.26, "strain energy of the fixed cell, eV": 0.18, "atoms around the guest (x y z from it, Å)": "B -1.77 1.02 0.00; B 1.77 1.02 0.00; B 0.00 -2.04 0.00; Ta 1.66 -0.97 -1.80; Ta -1.66 -0.97 1.80; Ta -1.65 -0.97 -1.80; Ta 1.66 -0.97 1.80; Ta 0.00 1.91 -1.80; Ta 0.00 1.91 1.80; B -1.57 2.70 0.00; B 1.57 2.70 0.00; B -1.56 -2.72 0.00; B 1.56 -2.72 0.00; B -3.13 0.00 0.00; B 3.13 0.00 0.00; B 0.00 -0.01 3.30; B 0.00 -0.01 -3.30"}}, "added, as an interstitial": {"solution energy, eV": {"r²SCAN": 8.91, "PBEsol": 8.94, "RPBE": 8.51, "optB86b-vdW": 8.68}, "agreement": "r²SCAN, PBEsol, RPBE and optB86b-vdW put it from 8.51 to 8.94 eV, a spread of 5% of r²SCAN's value.", "in r²SCAN": {"form": "The guest is on a site of B, 0.1 Å from its centre. Empty or shared site: B (3.0 Å from the guest). An atom of B (3.1 Å from the guest) lies off the sites, 1.53 Å from an atom of B. An atom of B (3.1 Å from the guest) lies off the sites, 1.53 Å from an atom of B.", "guest's nearest atoms' distances, Å": {"B": [2.04, 2.07, 2.07], "Ta": [2.62, 2.62, 2.65, 2.65]}, "guest's moment, μB": 0.0, "relaxation volume, Å³": 28.8, "atoms around the guest (x y z from it, Å)": "B 1.72 -1.10 0.00; B -1.75 -1.10 0.00; B 0.12 2.07 0.00; Ta -1.69 0.85 1.82; Ta -1.69 0.85 -1.82; Ta 1.62 0.78 1.94; Ta 1.62 0.78 -1.94; Ta -0.01 -1.98 1.80; Ta -0.01 -1.98 -1.80; B -1.51 2.64 0.00; B 3.07 -0.04 0.00; B 1.54 2.63 0.77; B 1.54 2.63 -0.77; B -3.14 -0.09 0.00; B 1.54 -2.79 0.00; B -1.58 -2.80 0.00; B -0.03 -0.11 3.34; B -0.03 -0.11 -3.34; B 2.94 1.77 0.00", "strain energy of the fixed cell, eV": 0.47}}}, "notes_on_the_results": {"doubts": ["In r²SCAN this ideal crystal would gain by forming vacancies at any chemical potentials, so a real one probably differs from it, and nothing is given for an equilibrium."]}, "run_times": ["r²SCAN relaxation of the perfect supercell, in our DFT code (192 atoms): 106 s on 16 vCPUs (AMD EPYC).", "r²SCAN single points at the full cutoff, on the fine mesh with a search for lower electronic states, and on the coarse mesh, in our DFT code (192 atoms): 583 s on 16 vCPUs (AMD EPYC).", "single points in PBEsol, RPBE, optB86b-vdW, in our DFT code (192 atoms): 155 s on 8 vCPUs (AMD EPYC).", "relaxations of a reference crystal or molecule in each functional, in our DFT code, 8 runs (1 to 36 atoms): 5 to 37 s each on 8 vCPUs (AMD EPYC, Intel Xeon).", "a search for single sites' forms with the learned potential PET-OMat-S 1.0, which only proposes structures, 2 runs (192 atoms): 84 to 88 s each on 4 vCPUs (Intel Xeon).", "r²SCAN relaxations of one site, in our DFT code, 2 runs (192 atoms): 167 to 249 s each on 8 vCPUs (AMD EPYC 9755).", "r²SCAN single points at the full cutoff, on the fine mesh with a search for lower electronic states, and on the coarse mesh, in our DFT code, 7 runs (192 to 193 atoms): 35 to 48 s each on one H100.", "single points in PBEsol, RPBE, optB86b-vdW, in our DFT code, 3 runs (192 to 193 atoms): 11 to 44 s each on one H100.", "a search for forms and paths with the learned potential PET-OMat-S 1.0, which only proposes structures (193 atoms): 3,196 s on 8 vCPUs (Intel Xeon).", "a stretch of the search for the lowest path, which is many r²SCAN relaxations and elastic bands, in our DFT code, 2 runs (193 atoms): 1,352 to 2,205 s each on one H100.", "a search for forms and paths with the learned potential PET-MAD-S 1.6, which only proposes structures (193 atoms): 11,956 s on 8 vCPUs (AMD EPYC)."]}